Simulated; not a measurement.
{"formula": "Mn6Ga5", "space_group": "C2/m", "property": "orbital make-up of the electronic states", "method": {"name": "r²SCAN, with Löwdin's projections of the states", "program": "our DFT code", "known_error": "In our tests on 61 crystals, our DFT code and VASP agreed within 0.05 eV on a centre and 1 point on a share nine times in ten, but another choice of orbitals often changes a share by 10 to 60% of itself, and typically moves a centre by 0.1 eV, or by 0.3 for an early metal's d and 0.7 for a metal's p."}, "notes": ["Our DFT code projects the states on free atoms' orbitals, made orthogonal by Löwdin's method, and our own script averages over energy, so counts and shares are approximate.", "A shell's centre is the mean energy of the middle 80% of its filled states, over all its element's atoms, and its marks are the means around their 10% and 90% points. Its count includes its share of the bonds, so a formally empty shell has one too.", "Energies are from the Fermi level, and states are counted down to −12 eV, or −17 for Ga 4s and Ga 4p. A shell may have gaps between its marks, so its centre is a mean and needn't be a level. Weight in a distant band can pull a mark far out, and the centre too.", "Densities of states are of both spins, and are converged to about 5%, except beside narrow peaks and in dips. Those at the Fermi level are averaged over about 0.1 eV, so beside a steep edge they take in its tail.", "The rest of the states lies in shells that aren't named, such as most elements' outer s, or in no orbital, as between the atoms. Most metals' empty p shells aren't projected on, so their neighbours' counts and shares take in part of that weight.", "The remaining notes are on the crystal's structure and ground state.", "r²SCAN can give a metal moments that are too large, or that the real one lacks, and can choose the wrong order.", "r²SCAN's large moments on Mn made several metals' volumes over 5% too large in our tests."], "caution": "The crystal's structure or ground state is in some doubt; see the notes after the results.", "structure": {"cell": {"a": 10.515, "b": 8.22, "c": 7.983, "beta": 109.29}, "sites": [["Mn", "4e", 0.25, 0.25, 0], ["Mn", "4g", 0, 0.2176, 0], ["Mn", "4i", 0.1031, 0, 0.8072], ["Mn", "4i", 0.3718, 0, 0.4895], ["Mn", "8j", 0.2127, 0.2732, 0.326], ["Ga", "4i", 0.1206, 0, 0.4768], ["Ga", "4i", 0.1811, 0, 0.1566], ["Ga", "4i", 0.3705, 0, 0.9229], ["Ga", "8j", 0.0453, 0.2988, 0.7044]], "relaxed_in": "r²SCAN", "starting_structure": "a guess, made by putting other elements into another crystal's structure, and relaxing or resizing it with learned potentials"}, "values": {"filled_shells": {"Mn 3d": {"electrons_per_atom": 5.7, "centre_eV": -2.81, "lower_mark_eV": -4.4, "upper_mark_eV": -0.9}, "Ga 4s": {"electrons_per_atom": 1.3, "centre_eV": -6.63, "lower_mark_eV": -9.5, "upper_mark_eV": -2.1}, "Ga 4p": {"electrons_per_atom": 2.5, "centre_eV": -3.45, "lower_mark_eV": -7.7, "upper_mark_eV": -0.7}}, "states_at_the_fermi_level_per_eV_per_atom": 0.53, "mean_states_per_eV_per_atom_in_ranges_from_the_fermi_level": {"−1.5 to 0 eV": 0.59, "−0.3 to 0 eV": 0.54, "0 to 0.3 eV": 0.52, "0 to 1.5 eV": 0.64}, "shares_at_the_fermi_level_percent": {"Mn 3d": 68, "Ga 4p": 21, "Ga 4s": 3, "the rest": 7}, "states_at_the_fermi_level_per_eV_per_atom_of_its_element": {"Mn 3d": 0.67, "Ga 4s": 0.04, "Ga 4p": 0.25}}, "ground_state": {"method": "r²SCAN", "program": "our DFT code", "energy_above_hull_meV_per_atom": 56, "magnetic_order": "ferrimagnetic"}, "notes_on_the_results": {"notes": ["Within 1.5 eV of the Fermi level the density of states, per eV and atom and averaged over about 0.1 eV, is highest (0.77) at the upper end of that range. Within 1.5 eV of the Fermi level it is lowest (0.50) at +0.15 eV.", "The remaining notes are on the crystal's structure and ground state.", "Another structure of this formula, one built by analogy with a form of V₆Ga₅, in space group P6_3/mmc, lies 19 meV per atom below the crystal.", "A non-collinear magnetic order, of which none was calculated, is likely to be lower.", "In its magnetic order, a distortion shifts atoms by up to 0.09 Å, which is averaged out in the structure that is given."]}, "run_times": {"this_property": ["Our DFT code, r²SCAN single point with density of states (22 atoms, 180 k-points, 1,089-point k-mesh for the density of states, spin-polarised): 16 min on 16 vCPUs (AMD EPYC)."]}}